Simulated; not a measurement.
{"series": "Adsorption of CF4 on hydroxylated (0001) faces of semiconductors", "what_changes": "the compound", "about": "These values are gathered from the members' own records, and the series may have further members that aren't given here. A pair of members is compared in the methods that have both. The methods disagree on it if two put it in opposite orders, each by more than any stated margin, and it's otherwise too close to tell if one is within that margin. Signs are counted likewise. A percentage is null where the mean size is within the margin. Agreement between methods doesn't show that they're right.", "quantities": [{"quantity": "adsorption energy, in eV", "methods_and_checks": ["Plane-wave PAW DFT, with one adsorbate in a periodic slab's cell. A learned potential proposed the poses, r²SCAN+rVV10 relaxed the best, and the other functionals took its lowest structure, which they relaxed again on metals and left as it was elsewhere, so another form may be lower in them. Each value is for the lowest structure found in which the adsorbate stays whole, counted from the clean slab and the free adsorbate, and is negative for binding. A member that reacted in every start, or in effect in its lowest structure, is missing. Reactions weren't searched for and no barrier was calculated, so a member with no remark on a lower product may be only metastable too. Members can also differ in their cell, as each one's coverage shows, and unlike surfaces in their slab's thickness and in how fully they're ended."], "members": [{"member": "4H-SiC(0001), with one OH on each top Si atom", "note": "1.0 per nm²; no bond to the surface; its class is unchecked against measurements", "r²SCAN+rVV10": -0.23, "rev-vdW-DF2": -0.16, "RPBE-D3": -0.14, "HSE06-D3": -0.14, "ωB97M-V": -0.21}, {"member": "GaN(0001), with OH on three in four of the top Ga atoms and H₂O on the rest", "note": "1.0 per nm²; no bond to the surface; counted from a metastable form of the clean slab; its class is unchecked against measurements", "r²SCAN+rVV10": -0.23, "rev-vdW-DF2": -0.15, "RPBE-D3": -0.12, "HSE06-D3": -0.14, "ωB97M-V": -0.21}, {"member": "hydroxylated wurtzite ZnO(0001), with 5.6 bridging OH per nm²", "note": "0.9 per nm²; no bond to the surface; its class is unchecked against measurements", "r²SCAN+rVV10": -0.32, "rev-vdW-DF2": -0.17, "RPBE-D3": -0.15, "HSE06-D3": -0.19, "ωB97M-V": -0.3}], "agreement": {"margin": 0.05, "all methods": {"on_each_member's_sign": {"agree": 3, "disagree": 0}, "on_each_pair's_order": {"agree": 0, "disagree": 0, "too_close_to_tell": 3}}, "rev-vdW-DF2 against r²SCAN+rVV10": {"on_each_member's_sign": {"agree": 3, "disagree": 0}, "on_each_pair's_order": {"agree": 0, "disagree": 0, "too_close_to_tell": 3}, "mean_difference": 0.1, "mean_absolute_difference_as_percent_of_the_mean_size": 38.5, "mean_absolute_difference_in_changes_between_members_as_percent_of_their_mean_size": 88.9}, "RPBE-D3 against r²SCAN+rVV10": {"on_each_member's_sign": {"agree": 3, "disagree": 0}, "on_each_pair's_order": {"agree": 0, "disagree": 0, "too_close_to_tell": 3}, "mean_difference": 0.123, "mean_absolute_difference_as_percent_of_the_mean_size": 47.4, "mean_absolute_difference_in_changes_between_members_as_percent_of_their_mean_size": 88.9}, "HSE06-D3 against r²SCAN+rVV10": {"on_each_member's_sign": {"agree": 3, "disagree": 0}, "on_each_pair's_order": {"agree": 0, "disagree": 0, "too_close_to_tell": 3}, "mean_difference": 0.103, "mean_absolute_difference_as_percent_of_the_mean_size": 39.7, "mean_absolute_difference_in_changes_between_members_as_percent_of_their_mean_size": 44.4}, "ωB97M-V against r²SCAN+rVV10": {"on_each_member's_sign": {"agree": 3, "disagree": 0}, "on_each_pair's_order": {"agree": 2, "disagree": 0, "too_close_to_tell": 1}, "mean_difference": 0.02, "mean_absolute_difference_as_percent_of_the_mean_size": 7.7, "mean_absolute_difference_in_changes_between_members_as_percent_of_their_mean_size": 0.0}}}]}